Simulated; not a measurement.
{"property": "cleavage with guests", "host": "Mo", "host_structure": "bcc", "plane": "(1 0 0)", "guest": "Ru on Mo sites", "coverage": "2.52 per nm², which is 1 in 4 of the plane's own cells", "series": ["The cleavage of bcc Mo on (1 0 0), with guests on Mo sites, 1 in 4 cells", "The cleavage of bcc Mo on (1 0 0), with Ru on Mo sites"], "definition": "The guests lie in an ordered sheet at the cut. The work of separation is the energy to part the crystal at a cut, per unit area, and so is the sum of the two new faces' energies. The rigid one moves the two sides apart with no atom relaxed, and the traction is its slope with the opening. The relaxed work's change for each guest is the guest's energy on the new face less that in the crystal, which is the segregation energy in Rice and Wang's theory of embrittlement. A negative one weakens the crystal. The number of guests is fixed, as in a fast fracture, and every cell is neutral. The relaxed work takes them from their lowest form in the crystal to their lowest on a face, and the rigid one parts the crystal as it has relaxed around them. The rigid values are those of one cut. The cut one layer further along, or one that leaves the guests on the other half, can be weaker. Other defects of the same atoms in the crystal, such as an interstitial guest beside a vacancy, weren't searched, and may be lower. The z axis is the plane's normal, so a slab's upper face is (1 0 0).", "method": "r²SCAN in VASP 6.6.1 (a patched build), on 40 sites that are 15.8 Å thick, in a cell of 6.30 × 6.30 Å, with about 12.5 Å of vacuum once they're apart. The learned potential PET-MAD ranked the plane's cuts, of which r²SCAN's lowest was taken, and searched the clean faces for a reconstruction in this cell. It then relaxed the guest from the faces' outermost Mo sites, and from each sort of Mo site in the crystal, in 22 relaxations. r²SCAN relaxed the lowest forms, and every value and structure here is DFT's. In the crystal the plane's lattice and the cell's lean were held, and its height relaxed on the coarser mesh, so the traction at no opening isn't quite zero. Moments were tried with the guest in the crystal and on a face. In the guest's relaxations, the host's own atoms were given moments only on a face whose clean form has some. Proposed forms in which a layer peels off, or a whole dense plane of a clean face slides onto other sites, were left out, since in a metastable crystal they begin another phase. The slab's middle, with 8 of its atoms, was held as in the crystal. The rest was relaxed on 18 k-points, and the energy is on 49 k-points, with Methfessel–Paxton smearing of 0.16 eV and, where its faces differ, a dipole correction. A relaxation had that only if the slab has a gap and its two vacuum levels differ by over 1 eV. The closed cell has the same points in the plane, and its cut was opened by lengthening its third vector, with fewer points along that as it opens, which can move the curve's tail by up to 3% of the work. All values are from plane waves to 600 eV and the PAW datasets Mo_sv_GW and Ru_sv_GW. Stresses were corrected for the basis's Pulay stress. Moments, parallel on each face, were tried on any d elements among the atoms that lose bonds. A magnetic state is given if it's over 4 meV lower, so where moments are just setting in, a traction can be too high by a few per cent of the peak. PBEsol, RPBE and r²SCAN+rVV10 repeated the key energies, and the traction at r²SCAN's peak, as single points on its structures, strained to their own lattices, but for r²SCAN+rVV10, which is on r²SCAN's. The other functionals had the starting moments of r²SCAN's magnetic states, and tried no others. Bader's charges are from critic2. Neighbours are listed out to 3.33 Å, or to 1.22 times the nearest one's distance if that is more, and gaps are those on the k-mesh. There is no spin–orbit coupling, zero-point motion or temperature.", "known_errors": "On the cases calculated so far, the main method missed its check against published measurements, most of them taken from abstracts or at second hand: against solutes' measured enthalpies of segregation to elements' surfaces, the sign was right in 63 of 69. The size was off by 85% (0.33 eV) at the median of 30, and typically 1.7 times the measured one, and the order was right in 87% of the pairs whose measurements differ by over 30%. In a few tests, a finer k-mesh, a thicker slab or single points in a second code, our DFT code, moved a guest's change in the relaxed work by about 0.01 eV, or under 1% of its cell's work. A harder search of 9 random cases moved none by over 0.01 eV. Those forms are included, but a face, or a guest on a site, may have a lower one too. The changes in the rigid work and the traction depend far more on the guest's form, and on how it lies to the cut: with N in AlN, two equally low forms give the first as 0.0 and −1.0 eV. ", "doubts": ["Some of these results are doubtful; see the notes after them."], "change_in_the_relaxed_work_eV_per_guest": {"r2SCAN": -1.21, "PBEsol": -1.2, "RPBE": -1.19, "r2SCAN+rVV10": -1.2}, "agreement_on_that_change": "The methods agree on the sign. They span 0.02 eV, or 2% of their mean size.", "change_in_the_relaxed_work_percent": {"r2SCAN": -7.2, "PBEsol": -6.9, "RPBE": -8.0, "r2SCAN+rVV10": -6.5}, "change_in_the_rigid_work_eV_per_guest": {"r2SCAN": -1.18, "PBEsol": -1.12, "RPBE": -1.18, "r2SCAN+rVV10": -1.16}, "change_in_the_peak_traction_percent": {"r2SCAN": -5.9, "PBEsol": -4.8, "RPBE": -6.0, "r2SCAN+rVV10": -5.6}, "agreement_on_the_traction's_change": "The methods agree on the sign. They span 1.2 percentage points, or 22% of their mean size.", "relaxed_work_of_separation_J_per_m2": {"with_guests": {"r2SCAN": 6.32, "PBEsol": 6.59, "RPBE": 5.48, "r2SCAN+rVV10": 7.0}, "clean": {"r2SCAN": 6.81, "PBEsol": 7.08, "RPBE": 5.96, "r2SCAN+rVV10": 7.48}}, "peak_traction_GPa": {"with_guests": {"r2SCAN": 40.4, "PBEsol": 40.2, "RPBE": 34.9, "r2SCAN+rVV10": 42.1}, "clean": {"r2SCAN": 42.9, "PBEsol": 42.2, "RPBE": 37.1, "r2SCAN+rVV10": 44.6}}, "cut": {"bonds_broken_in_the_cell": "16 Mo–Mo of 2.73 Å, 8 Mo–Mo of 3.15 Å", "outermost_atoms": "4 Mo on both faces", "gap_between_its_atomic_planes_ang": 1.58}, "perfect_crystal_r2SCAN": {"space_group": "Im-3m (229)", "conventional_cell_to_which_the_indices_refer": {"a_ang": 3.151}, "atoms": [{"element": "Mo", "neighbours_ang": "8 Mo at 2.729, 6 Mo at 3.151", "bader_charge_e": 0.0}]}, "guest_in_the_crystal_r2SCAN": {"distance_from_the_cut's_middle_ang": 0.79, "neighbours_ang": "8 Mo at 2.746, 2 Mo at 3.109, 4 Mo at 3.151", "bader_charge_e": -0.85, "expansion_along_the_normal_ang": -0.02, "starts_on_the_coarser_mesh": [{"start": "one of the search's", "ended": "as the one given"}], "structure": {"cell_ang": [[6.303, 0.0, 0.0], [0.0, 6.303, 0.0], [0.0, 0.0, 15.732]], "atoms_ang": ["Mo 1.563 -1.563 0.793", "Mo 3.151 -3.151 2.322", "Mo 4.726 -4.726 3.928", "Mo 6.303 -6.303 5.510", "Mo 7.879 -7.879 7.080", "Mo 9.454 -9.454 8.664", "Mo 11.029 -11.029 10.231", "Mo 12.606 -12.606 11.787", "Mo 14.168 -14.168 13.367", "Mo 1.563 1.563 0.793", "Mo 3.151 0.000 2.355", "Mo 4.726 -1.576 3.928", "Mo 6.303 -3.151 5.507", "Mo 7.879 -4.727 7.080", "Mo 9.454 -6.303 8.652", "Mo 11.029 -7.879 10.231", "Mo 12.606 -9.454 11.804", "Mo 14.168 -11.043 13.367", "Mo 15.757 -12.606 14.946", "Mo 4.740 -1.563 0.793", "Mo 6.303 -3.151 2.355", "Mo 7.879 -4.726 3.928", "Mo 9.454 -6.303 5.507", "Mo 11.029 -7.879 7.080", "Mo 12.606 -9.454 8.652", "Mo 14.182 -11.029 10.231", "Mo 15.757 -12.606 11.804", "Mo 17.346 -14.168 13.367", "Mo 18.908 -15.757 14.946", "Mo 4.740 1.563 0.793", "Mo 6.303 0.000 2.373", "Mo 7.879 -1.576 3.928", "Mo 9.454 -3.151 5.495", "Mo 11.029 -4.727 7.080", "Mo 12.606 -6.303 8.649", "Mo 14.182 -7.879 10.231", "Mo 15.757 -9.454 11.837", "Mo 17.346 -11.043 13.367", "Mo 18.908 -12.606 14.946", "Ru 15.757 -15.757 14.946"]}}, "guest_on_a_face_r2SCAN": {"face": "upper", "height_over_the_host's_outermost_atom_ang": -0.09, "neighbours_ang": "1 Mo at 2.565, 3 Mo at 2.588, 1 Mo at 2.911, 2 Mo at 3.055, 2 Mo at 3.250", "bader_charge_e": -0.74, "work_function_eV": {"upper_face": 3.83, "lower_face": 3.97}, "starts_on_the_coarser_mesh": [{"start": "one of the search's", "ended": "as the one given"}], "structure": {"cell_ang": [[6.303, 0.0, 0.0], [0.0, 6.303, 0.0], [0.0, 0.0, 26.7]], "atoms_ang": ["Mo 1.746 -1.405 6.367", "Mo 3.143 -3.160 7.795", "Mo 4.730 -4.723 9.409", "Mo 6.305 -6.300 10.964", "Mo 7.879 -7.879 12.553", "Mo 9.454 -9.454 14.128", "Mo 11.029 -11.032 15.729", "Mo 12.603 -12.608 17.259", "Mo 14.168 -14.163 18.910", "Mo 1.406 1.406 6.367", "Mo 3.161 0.010 7.793", "Mo 4.725 -1.578 9.409", "Mo 6.302 -3.149 10.960", "Mo 7.879 -4.727 12.553", "Mo 9.454 -6.303 14.128", "Mo 11.028 -7.880 15.726", "Mo 12.606 -9.452 17.268", "Mo 14.164 -11.047 18.909", "Mo 15.771 -12.502 20.273", "Mo 4.558 -1.745 6.367", "Mo 6.313 -3.141 7.793", "Mo 7.877 -4.729 9.409", "Mo 9.457 -6.304 10.960", "Mo 11.030 -7.879 12.553", "Mo 12.606 -9.454 14.128", "Mo 14.182 -11.029 15.731", "Mo 15.759 -12.605 17.268", "Mo 17.335 -14.180 18.899", "Mo 19.012 -15.743 20.273", "Mo 4.898 1.745 6.367", "Mo 6.295 -0.008 7.798", "Mo 7.882 -1.573 9.409", "Mo 9.453 -3.152 10.959", "Mo 11.030 -4.727 12.553", "Mo 12.606 -6.303 14.128", "Mo 14.180 -7.879 15.729", "Mo 15.755 -9.457 17.269", "Mo 17.351 -11.043 18.910", "Mo 18.794 -12.720 20.274", "Ru 15.763 -15.751 20.180"]}}, "clean_slab_r2SCAN": {"work_function_eV": 3.97, "largest_move_from_the_crystal's_sites_ang": 0.27, "gain_over_the_plane's_own_cell_by_reconstructing_J_per_m2": 0.15}, "rigid_opening_with_guests_r2SCAN": {"columns": ["opening_ang", "energy_J_per_m2", "traction_GPa", "largest_moment_muB"], "rows": ["0 | 0.0 | 0.6 | –", "0.25 | 0.376 | 28.0 | –", "0.45 | 1.044 | 37.4 | –", "0.65 | 1.829 | 40.4 | –", "0.9 | 2.822 | 38.3 | –", "1.4 | 4.478 | 27.5 | –", "2.2 | 5.995 | 12.2 | 0.68", "apart | 7.099 | – | 0.7"]}, "rigid_opening_clean_r2SCAN": {"columns": ["opening_ang", "energy_J_per_m2", "traction_GPa", "largest_moment_muB"], "rows": ["0 | 0.0 | -0.46 | –", "0.25 | 0.418 | 31.0 | –", "0.45 | 1.153 | 40.9 | –", "0.65 | 2.0 | 42.9 | –", "0.9 | 3.052 | 40.6 | –", "1.4 | 4.792 | 29.3 | –", "2.2 | 6.391 | 12.4 | 0.62", "apart | 7.573 | – | 0.74"]}, "notes_on_the_results": {"doubts": ["From either of two starts, a single point for PBEsol's value kept under half the moments of the state that it repeats, so it may be another magnetic state's.", "From either of two starts, a single point for RPBE's value kept under half the moments of the state that it repeats, so it may be another magnetic state's.", "r²SCAN gave the host's atoms at the faces moments of up to 0.74 μB, though the crystal isn't a magnet. It tends to overstate metals' magnetism."]}, "run_times": ["r²SCAN relaxation of the crystal, in VASP (1 atoms): 178 s on 16 vCPUs (AMD EPYC).", "a search of cuts and their faces on the learned potential PET-MAD (10 atoms): 68 s on 16 vCPUs (Intel Xeon).", "r²SCAN relaxation of a slab, in VASP (10 atoms): 504 s on 16 vCPUs (AMD EPYC).", "r²SCAN trial of moments, in VASP (10 atoms): 2,384 s on 16 vCPUs (AMD EPYC).", "r²SCAN relaxation of a slab, from a shake, in VASP (10 atoms): 1,091 s on 16 vCPUs (AMD EPYC).", "a search of faces in a wider cell on the learned potential PET-MAD (40 atoms): 252 s on 16 vCPUs (Intel Xeon).", "r²SCAN relaxation of a slab, in VASP, 3 runs (40 atoms): 1,081 to 9,765 s each on 32 vCPUs (AMD EPYC).", "r²SCAN trial of moments, in VASP, 3 runs (40 atoms): 3,043 to 6,161 s each on 32 vCPUs (AMD EPYC).", "r²SCAN relaxation of a slab, from a shake, in VASP (40 atoms): 6,433 s on 32 vCPUs (AMD EPYC).", "a search of a guest's sites on the learned potential PET-MAD (40 atoms): 101 s on 16 vCPUs (AMD EPYC).", "r²SCAN single point of the closed cell, in VASP, 3 runs (40 atoms): 1,000 to 1,833 s each on 32 vCPUs (AMD EPYC).", "r²SCAN single point of a slab, in VASP, 4 runs (40 atoms): 3,624 to 7,536 s each on 32 vCPUs (AMD EPYC, Intel Xeon).", "r²SCAN single point of a partly opened cut, in VASP, 12 runs (40 atoms): 1,356 to 10,520 s each on 32 vCPUs (AMD EPYC).", "PBEsol relaxation of the crystal, in VASP (1 atoms): 78 s on 16 vCPUs (AMD EPYC).", "PBEsol single point of the closed cell, in VASP, 2 runs (40 atoms): 855 to 964 s each on 32 vCPUs (AMD EPYC, Intel Xeon).", "PBEsol single point of a slab, in VASP, 6 runs (40 atoms): 1,994 to 4,727 s each on 32 vCPUs (AMD EPYC).", "PBEsol single point of a partly opened cut, in VASP, 2 runs (40 atoms): 907 to 1,547 s each on 32 vCPUs (Intel Xeon).", "RPBE relaxation of the crystal, in VASP (1 atoms): 36 s on 16 vCPUs (AMD EPYC).", "RPBE single point of the closed cell, in VASP, 2 runs (40 atoms): 942 to 1,128 s each on 32 vCPUs (AMD EPYC, Intel Xeon).", "RPBE single point of a slab, in VASP, 6 runs (40 atoms): 1,734 to 5,275 s each on 32 vCPUs (AMD EPYC, Intel Xeon).", "RPBE single point of a partly opened cut, in VASP, 2 runs (40 atoms): 847 to 945 s each on 32 vCPUs (AMD EPYC).", "r²SCAN+rVV10 single point of the closed cell, in VASP, 2 runs (40 atoms): 1,224 to 1,564 s each on 32 vCPUs (AMD EPYC).", "r²SCAN+rVV10 single point of a slab, in VASP, 4 runs (40 atoms): 1,966 to 5,157 s each on 32 vCPUs (AMD EPYC).", "r²SCAN+rVV10 single point of a partly opened cut, in VASP, 2 runs (40 atoms): 1,623 to 1,929 s each on 32 vCPUs (AMD EPYC).", "r²SCAN relaxation of the crystal with its guest, in VASP (40 atoms): 2,874 s on 32 vCPUs (AMD EPYC)."]}